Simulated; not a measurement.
{"formula": "Y6CrO12", "space_group": "R-3", "property": "Bader charges", "method": {"name": "r²SCAN, with Bader's analysis of the density", "program": "our DFT code", "known_error": "In our tests on over 100 crystals, our DFT code's and VASP's mean charges of an element differed by 0.01 e in the median, and by about 0.3 e at most, in perchlorates, where our DFT code's match a calculation with all the electrons."}, "notes": ["Sites are numbered by element in the order of the structure's list, and are given only where an element's atoms differ by 0.05 e or more.", "A Bader charge is not an oxidation state: in a salt it's usually smaller, and in an alloy it also counts how the atoms share the space.", "Our own script averages the atoms' charges, and gives any maximum of the density on a bond between two like atoms of a non-metal or metalloid to those atoms."], "structure": {"cell": {"a": 9.651, "c": 9.282}, "sites": [["Y", "18f", 0.0459, 0.2577, 0.6455], ["Cr", "3a", 0, 0, 0], ["O", "18f", 0.0339, 0.2252, 0.4019], ["O", "18f", 0.041, 0.178, 0.8907]], "relaxed_in": "r²SCAN", "starting_structure": "a guess, made by putting other elements into another crystal's structure, and relaxing or resizing it with learned potentials"}, "values": {"mean_charges_e": {"Y": 2.23, "Cr": 2.32, "O": -1.31}, "charges_of_unlike_sites_e": {"O1": -1.43, "O2": -1.19}, "mean_basin_volumes_Å3": {"Y": 12.4, "Cr": 6.2, "O": 14.1}}, "ground_state": {"method": "r²SCAN", "program": "our DFT code", "energy_above_hull_meV_per_atom": 88, "magnetic_order": "none"}, "notes_on_the_results": {"notes": ["The remaining notes are on the crystal's structure and ground state.", "At its size, the gap in r²SCAN is typically 20 to 40% too narrow, by our tests, and can be under half the real one."]}, "run_times": {"this_property": ["Our DFT code, r²SCAN single point with Bader charges (19 atoms, 160 k-points): 35 s on 4 vCPUs (AMD EPYC)."]}}